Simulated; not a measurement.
{"property": "how strain changes a point defect's energies", "host": "α-quartz", "formula": "SiO2", "defect": "Hf on a site of Si paired with Mg on a site of Si", "symbol": "Hf_Si–Mg_Si", "method": "Plane-wave PAW DFT, in a supercell of 144 sites with one k-point away from Γ, Gaussian smearing of 0.01 eV and no symmetry, at 0 K and without vibrations, dispersion or spin–orbit coupling. Each charge starts from its own lowest site, structure and spin, which a search of many sites, rebonded shapes and random moves had found in r²SCAN and HSE06, without strain and with an older build. HSE06 relaxed the atoms to 0.005 eV/Å without strain, and to 0.01 at each strain of the series. DD-r²SCAN and r²SCAN each moved the atoms again, without strain. Each method has its own lattice and elastic constants, and its cutoff's middle is 510 eV in HSE06, 570 eV in DD-r²SCAN and 570 eV in r²SCAN. DD-r²SCAN is a dielectric-dependent global hybrid on r²SCAN, whose 41.7% of exact exchange is the inverse of r²SCAN's optical permittivity. G₀W₀ gives only the slope of the host's gap, on r²SCAN's orbitals and lattice and among 4×4×2 k-points, and warned that its gap or screening isn't converged. Each relaxed cell was searched for lower electronic states, with an open shell's net spin held. A strained one starts from the unstrained structure and magnetic order, so another form may come lower under strain. Dipoles come from the stress less the perfect supercell's, averaged over the defect's own symmetry. Charged formation energies have Kumagai and Oba's correction, with r²SCAN's static permittivity and its slope in the strain. Their dipoles take the band edge's own slope, in place of the program's estimated offset.", "known_error": "Against measurements, and as a share of their mean size, HSE06 missed the volumes of 12 dopants in Si, Ge, GaAs and diamond by 20% on average, the pressure shifts of 16 levels in Si, Ge, GaAs and InP by 19%, and the traceless dipoles of 6 defects in Si and diamond by 26%, with every clear sign right. Most of those levels' shifts are largely the band's own. No other host was checked, and so no oxide or nitride.", "definitions": "Strain and stress are positive in tension. The conventional cell's a lies along x and its b in the plane of x and y, and tensors are listed as xx, yy, zz, yz, xz and xy. The elastic dipole is minus the formation energy's slope in the strain, with the atoms' chemical potentials fixed. The relaxation volume is that energy's slope in the pressure, where 1 Å³ is 6.24 meV/GPa. It's the crystal's change of volume at a fixed number of sites. An atom's listed neighbours are only its nearest, and may leave out bonds that are over about a tenth longer. A charged defect's values depend on where its electrons go, and have the Fermi level tied to the valence band's top unless they name the conduction band. Where a strain splits either edge, dipoles and slopes take its mean, while the series takes the highest valence state and the lowest conduction one. Under biaxial strain the crystal is a film on the named plane with a free face, and under uniaxial stress a bar along the named direction with free sides, both by linear elasticity. Slopes are for the printed orientation under each equivalent plane or direction. The series takes at each sign the one that lowers the energy most, as if the defect could turn. Each charge is oriented and turned by itself, so the difference of two charges' printed slopes needn't be a level's. The values hold only for the printed form and its copies under the host's symmetry. Any form on an unlike site or along an unlike bond wasn't strained, though it can lie close in energy and have slopes of the other sign.", "notes": ["In this host relaxation volumes, and the slopes that follow from them, can depend on the supercell's size. In r²SCAN a larger supercell changed 5 of 14 tested states' relaxation volumes in this host by 12 to 26%.", "A charged state's volume from the pressure series' energies is rough in this host. A level that involves a strongly relaxed state can depend on the cell. ", "At the charge -2: In the search this pair lay above its separated parts at every Fermi level, so it isn't bound, and would last only while they can't move.", "By the search it can also take the charge 0, at which it wasn't strained.", "All the methods share a supercell and k-point that needn't have the host's symmetry. Where an unpaired electron has nearly equal orbitals to choose from, that can pick one or turn the dipole.", "In HSE06 even the far atoms around the charge -1 moved by a mean 0.12 Å, so its dipole probably depends on the supercell."], "host_crystal": {"space_group": "P3_221", "a_b_c_Å": {"HSE06": [4.982, 4.982, 5.467], "DD-r²SCAN": [4.904, 4.904, 5.392], "r²SCAN": [4.919, 4.919, 5.416]}, "volume_per_atom_Å3": {"HSE06": 13.06, "DD-r²SCAN": 12.48, "r²SCAN": 12.61}, "bulk_modulus_GPa": {"HSE06": 32, "DD-r²SCAN": 36, "r²SCAN": 38}, "elastic_constants_in_HSE06_GPa": {"C11": 87, "C12": -3, "C13": 7, "C14": 20, "C24": -20, "C33": 94, "C44": 55, "C56": 20, "C66": 45}, "band_gap_eV": {"HSE06": 7.7, "DD-r²SCAN": 10.63, "r²SCAN": 6.61}, "gap_under_pressure_meV_per_GPa": {"HSE06": 105.0, "DD-r²SCAN": 129.0, "r²SCAN": 93.1, "G₀W₀": 77.2}, "dipole_to_add_per_unit_charge_for_the_conduction_band_in_HSE06_eV": [3.5, 3.5, 3.0, 0.0, 0.0, 0.0]}, "states": [{"charge": -1, "net_spin_μB": 1, "structure_in_HSE06": {"point_group_within_0.04_Å": "1", "in_words": "One Mg has 4 O at 1.84 to 2.02 Å, and lies 0.67 Å from a site of Si, which in the perfect crystal has 4 neighbours at a mean 1.61 Å. One Hf has 4 O at 1.92 to 2.02 Å and 1 O at 2.40 Å, and lies 0.60 Å from a site of Si, which in the perfect crystal has 4 neighbours at a mean 1.61 Å. One O lies between the sites, with 1 Si at 1.60 Å and 1 Mg at 1.94 Å. A site of O, which in the perfect crystal has 2 neighbours at a mean 1.61 Å, is empty, with 1 Si at 1.53 Å and 1 Mg at 1.60 Å from its middle. A site of O, which in the perfect crystal has 2 neighbours at a mean 1.61 Å, is empty, with 1 Hf at 1.09 Å and 1 Mg at 2.25 Å from its middle. In all, the count of empty sites is 2, and that of guests and atoms off their own sites 4. The host's other largest moves are O by 0.72 Å, O by 0.57 Å, O by 0.50 Å and O by 0.49 Å. The largest moments, in μB, are 0.77 on O and 0.14 on O.", "nearest_atoms_Å": ["Hf -1.35 0.43 -0.95", "O -0.33 -1.03 0.66", "O 0.40 1.35 -0.52", "Mg 1.33 -0.02 0.65", "Si -0.81 -1.78 1.99", "O 2.74 -0.44 -0.45", "O 0.98 1.35 1.88", "O -2.87 0.10 0.18", "O -1.37 -0.88 -2.36", "O -2.08 1.88 -2.09", "O 0.43 -2.37 2.90", "O 3.77 -0.47 -2.86"]}, "Bader_charges_and_volumes_in_HSE06": "Mg +1.75 e and 5.3 Å³; Hf +2.76 e and 11.6 Å³; O -1.64 e and 18.1 Å³; the perfect host's O -1.68 e and 18.2 Å³; the perfect host's Si +3.35 e and 2.7 Å³", "elastic_dipole_eV": {"HSE06": [16.0, 1.5, 0.3, 9.2, -6.8, -1.8], "DD-r²SCAN": [17.3, 1.0, 1.1, 10.7, -6.8, -1.8], "r²SCAN": [15.2, 2.8, -0.2, 8.5, -7.7, -2.2]}, "relaxation_volume_Å3": {"HSE06": 31.7, "DD-r²SCAN": 30.6, "r²SCAN": 27.2}, "relaxation_volume_with_the_Fermi_level_at_the_conduction_band_Å3": {"HSE06": 14.8, "DD-r²SCAN": 9.9, "r²SCAN": 12.3}, "slopes_of_the_formation_energy": {"meV_per_%_of_biaxial_strain": {"(0 0 1)": {"HSE06": -174, "DD-r²SCAN": -181, "r²SCAN": -180}}, "meV_per_%_of_strain_under_uniaxial_stress": {"[1 0 0]": {"HSE06": -124, "DD-r²SCAN": -127, "r²SCAN": -117}, "[1 1 0]": {"HSE06": -69, "DD-r²SCAN": -59, "r²SCAN": -56}, "[0 1 0]": {"HSE06": -57, "DD-r²SCAN": -46, "r²SCAN": -52}}}}, {"charge": -2, "net_spin_μB": 0, "structure_in_HSE06": {"point_group_within_0.1_Å": "1", "in_words": "One Mg has 4 O at 1.88 to 1.92 Å, and lies 0.35 Å from a site of Si, which in the perfect crystal has 4 neighbours at a mean 1.61 Å. One Hf has 4 O at 1.83 to 1.98 Å, and lies 0.31 Å from a site of Si, which in the perfect crystal has 4 neighbours at a mean 1.61 Å. The host's other largest moves are O by 0.71 Å, O by 0.65 Å, O by 0.65 Å and O by 0.49 Å.", "nearest_atoms_Å": ["Hf -1.28 0.27 -0.89", "Mg 1.28 -0.20 0.89", "O 0.45 0.76 -0.53", "O 2.97 -0.60 0.18", "O 1.23 0.93 2.39", "O -0.03 -1.57 1.13", "O -2.00 1.86 -1.79", "O -1.37 -1.12 -2.27", "O -2.60 -0.19 0.52"]}, "Bader_charges_and_volumes_in_HSE06": "Mg +1.75 e and 4.9 Å³; Hf +2.67 e and 12.2 Å³", "elastic_dipole_eV": {"HSE06": [13.8, 3.7, 4.3, 4.5, -2.6, -3.1], "DD-r²SCAN": [17.2, 2.8, 3.2, 9.2, -3.6, -3.5], "r²SCAN": [13.8, 5.1, 5.4, 3.7, -2.7, -3.1]}, "relaxation_volume_Å3": {"HSE06": 37.5, "DD-r²SCAN": 36.0, "r²SCAN": 35.0}, "relaxation_volume_with_the_Fermi_level_at_the_conduction_band_Å3": {"HSE06": 3.8, "DD-r²SCAN": -5.3, "r²SCAN": 5.2}, "slopes_of_the_formation_energy": {"meV_per_%_of_biaxial_strain": {"(0 0 1)": {"HSE06": -168, "DD-r²SCAN": -195, "r²SCAN": -176}}, "meV_per_%_of_strain_under_uniaxial_stress": {"[1 0 0]": {"HSE06": -116, "DD-r²SCAN": -128, "r²SCAN": -112}, "[1 1 0]": {"HSE06": -43, "DD-r²SCAN": -39, "r²SCAN": -32}, "[0 1 0]": {"HSE06": -82, "DD-r²SCAN": -82, "r²SCAN": -77}}}}], "levels": [{"transition": "(-1/-2)", "above_the_valence_band_eV": {"HSE06": 3.55, "DD-r²SCAN": 5.54, "r²SCAN": 2.8}, "growth_of_its_distance_from_the_valence_band_meV_per_GPa": {"HSE06": 36, "DD-r²SCAN": 34, "r²SCAN": 49}, "growth_of_its_distance_from_the_conduction_band_meV_per_GPa": {"HSE06": 69, "DD-r²SCAN": 95, "r²SCAN": 44}}], "agreement_of_the_methods": "Each of the defect's volumes and slopes has 3 methods. Of the 14 that aren't close to zero, they differ on the sign of 1 (the volume of the charge -2 at the conduction band), and their range is a median 16% of the largest size. They agree on the order of the charges' volumes.", "series_in_HSE06": {"hydrostatic_pressure": {"volume_change_%": [-1.5, 0.0, 1.5], "pressure_GPa": [0.52, 0.0, -0.45], "band_gap_eV": [7.754, 7.702, 7.649], "charge_-1": {"change_in_formation_energy_meV": [97, 0, -98], "mean_distance_from_Mg_to_its_4_nearest_O_Å": [1.919, 1.919, 1.92], "mean_distance_from_Hf_to_its_4_nearest_O_Å": [1.963, 1.963, 1.964]}, "charge_-2": {"change_in_formation_energy_meV": [114, 0, -114], "mean_distance_from_Mg_to_its_4_nearest_O_Å": [1.894, 1.895, 1.897], "mean_distance_from_Hf_to_its_4_nearest_O_Å": [1.935, 1.936, 1.936]}, "(-1/-2)_above_the_valence_band_eV": [3.571, 3.555, 3.539]}, "biaxial_strain_on_(0 0 1)": {"strain_%": [-2.0, -1.0, 0.0, 1.0, 2.0], "stress_GPa": [-1.82, -0.88, 0.0, 0.78, 1.53], "volume_change_per_unit_strain": 1.85, "band_gap_eV": [7.834, 7.768, 7.702, 7.633, 7.55], "rise_of_the_valence_top_beyond_its_mean_slope_meV": [-1, -1, 0, 4, 21], "charge_-1": {"change_in_formation_energy_meV": [350, 176, 0, -178, -353], "mean_distance_from_Mg_to_its_4_nearest_O_Å": [1.918, 1.919, 1.919, 1.921, 1.922], "mean_distance_from_Hf_to_its_4_nearest_O_Å": [1.963, 1.963, 1.963, 1.964, 1.965]}, "charge_-2": {"change_in_formation_energy_meV": [340, 171, 0, -176, -368], "mean_distance_from_Mg_to_its_4_nearest_O_Å": [1.889, 1.892, 1.895, 1.899, 1.903], "mean_distance_from_Hf_to_its_4_nearest_O_Å": [1.931, 1.933, 1.936, 1.939, 1.943]}, "(-1/-2)_above_the_valence_band_eV": [3.544, 3.549, 3.555, 3.556, 3.54]}, "uniaxial_stress_along_[1 0 0]_unless_another_is_named": {"strain_%": [-1.0, 0.0, 1.0], "stress_GPa": [-0.8, 0.0, 0.8], "volume_change_per_unit_strain": 0.89, "band_gap_eV": [7.733, 7.702, 7.657], "rise_of_the_valence_top_beyond_its_mean_slope_meV": [0, 0, 13], "charge_-1": {"direction": ["[0 1 0]", null, "[1 0 0]"], "change_in_formation_energy_meV": [60, 0, -141], "mean_distance_from_Mg_to_its_4_nearest_O_Å": [1.921, 1.919, 1.92], "mean_distance_from_Hf_to_its_4_nearest_O_Å": [1.963, 1.963, 1.964]}, "charge_-2": {"direction": ["[1 1 0]", null, "[1 0 0]"], "change_in_formation_energy_meV": [42, 0, -148], "mean_distance_from_Mg_to_its_4_nearest_O_Å": [1.894, 1.895, 1.899], "mean_distance_from_Hf_to_its_4_nearest_O_Å": [1.935, 1.936, 1.939]}, "(-1/-2)_above_the_valence_band_eV": [3.537, 3.555, 3.547]}}, "run_times": ["HSE06 relaxation and search for lower states of the perfect supercell, in the DFT code (144 atoms): 24 s on one H200.", "HSE06 relaxation and search for lower states, in the DFT code, 2 runs (144 atoms): 26 to 36 s each on one H100.", "HSE06 relaxations and searches for lower states under strain of the perfect supercell, in the DFT code, 2 runs (144 atoms): 36 to 37 s each on one H100.", "HSE06 relaxations and searches for lower states under strain of the perfect supercell, in the DFT code, 3 runs (144 atoms): 38 to 68 s each on one H200.", "HSE06 relaxations and searches for lower states under strain, in the DFT code, 2 runs (144 atoms): 194 to 198 s each on one H100.", "DD-r²SCAN relaxation and search for lower states of the perfect supercell, in the DFT code (144 atoms): 47 s on one H200.", "DD-r²SCAN relaxation and search for lower states, in the DFT code, 2 runs (144 atoms): 51 to 63 s each on one H100.", "r²SCAN relaxation and search for lower states of the perfect supercell, in the DFT code (144 atoms): 97 s on 8 vCPUs (AMD EPYC).", "r²SCAN relaxation and search for lower states, in the DFT code, 2 runs (144 atoms): 192 to 250 s each on 8 vCPUs (AMD EPYC 9755)."]}